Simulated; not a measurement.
{"reaction": "Ir(cod)Cp + CH3 → Ir(cyclo[CH2CH2CHCHCH2CHCHCH])Cp + CH4", "what": "Abstraction in the gas: CH3 takes H from C.", "abbreviations": {"cod": "1,5-cyclooctadiene, C8H12", "Cp": "cyclopentadienyl, C5H5"}, "about": "One reaction of two uncharged molecules in the gas. The first is a precursor for atomic layer or chemical vapour deposition, a fragment of one or the product of its earlier exchanges, and the other a co-reactant, etchant, by-product or radical that it may meet. Such reactions run where doses overlap, and are only analogues of those on a surface. The reaction was listed by rule, so the same pair may react faster in another way, and its molecules may never have been made. Each is taken as a monomer, though some, such as BH3 and many of Al's, dimerise. Formulas show which atoms are joined, and no multiple bonds.", "method": {"program": "PySCF 2.15.1, in Gaussian basis sets with density fitting. Elements beyond Kr have scalar-relativistic core potentials, and lighter ones no relativity.", "search": "The learned potential OrbMol-v2 searched each molecule's shapes, conformers and spins. It sought the path from random guesses with the bonds half made, and by drawing the free molecules together, and followed each saddle down on both sides. Isomers of one complex are taken to interconvert freely.", "structures": "The lowest few forms of each molecule and the lowest path's saddles were relaxed in ωB97X-D3(BJ), in def2-TZVP with def2-SVP on C and H. So were that path's intermediates, and the reactants' complex and the deepest one where the potential binds them by over 34 kJ/mol, in one whole spin. That functional also gave the harmonic vibrations (by finite differences), the dipoles, the Mayer bond orders and the Hirshfeld charges, whose free atoms are spherical, spin-restricted Hartree–Fock ones.", "energies": "Single points on those structures in def2-TZVPD, with no counterpoise correction. ωB97M-V is the main method, and each molecule has the spin that is lowest in it. Open shells are unrestricted, and so is a singlet saddle, pair's complex or molecule with a partly filled d shell, where ωB97X-D3(BJ) finds that lower. Those states were tested for stability only in that functional, from which the others start. The d⁰ molecules of Cr, Ru and Os were tested too, unless a doubt says otherwise, but are taken as open shells only where all four functionals prefer that by 8 kJ/mol or more, since exact exchange favours it. Other singlet molecules are restricted and untested. r²SCAN has no exact exchange, and usually puts barriers too low. Spin–orbit coupling is left out, but for the levels of free O, OH and halogen atoms, which are from separate first-order PBE0 runs in our DFT code.", "thermal_terms": "Ideal gases at 1 bar, of rigid rotors with unscaled harmonic vibrations, each in one conformer. The entropy of modes under about 100 cm⁻¹ is damped by Grimme's formula. All the methods share these terms.", "rates": "Transition-state theory from the free reactants over each saddle, with Eckart's tunnelling. That is in series with their meeting, as hard spheres 5 Å across, and with the products' parting, by detailed balance with such a meeting (or for a single product, with its falling apart at kT/h). They're forward rates, in the limit of high pressure, with any complex in a steady state. An error of 10 kJ/mol changes one eightfold at 300 °C. The shared entropies' error can be tenfold too, and isn't in the spread."}, "known_errors": ["Against measurements on small molecules, ωB97M-V missed three of our five marks. Its reaction enthalpies are off by 7 kJ/mol on average (8%) in 27 cases with no transition metal, which passed, and by 20 (24%) in 14 with one, which missed. Its 16 rates of abstraction are off threefold on average, which passed. Its 12 other rates are off twentyfold, and their changes between like cases by 106%, which missed. The worst are its only two of transition metals: Ti(NMe2)4 with NH3 is ten million times too slow, for no known reason, and Fe(CO)4 with H2, which changes spin, 20,000 times too fast. Its 20 activation energies are off by 7 kJ/mol (42%), which missed. In that order CCSD(T), which lacks that Ti case, is off by 6%, 16%, elevenfold, eightfold and 21%. Four more cases have no calculated rate. Nearly all the rates are of silanes and germanes, and none is of Mo, W, Ru, Rh or Ir, nor of an exchange between centres, a silylation, an addition to an oxo or a transfer of O.", "In 47 random cases with a rate, most of them small, a separate search from other random starts gave one over ten times higher in 1 (2%), by 300,000 times, and over ten times lower in 2.", "DFT refines only the potential's lowest saddle for a stage, unless that fails. "], "molecules": {"Ir(cod)Cp": {"spin": "singlet", "reacting_bonds": ["C–H 1.10 Å, order 0.93"], "charges_e": ["Ir +0.19", "C -0.08"], "dipole_D": 0.89, "symmetry_number": 1}, "CH3": {"spin": "doublet", "dipole_D": 0.0, "symmetry_number": 6}, "Ir(cyclo[CH2CH2CHCHCH2CHCHCH])Cp": {"spin": "doublet", "charges_e": ["Ir +0.19"], "dipole_D": 1.19, "symmetry_number": 1}, "CH4": {"spin": "singlet", "reacting_bonds": ["C–H 1.10 Å, order 1.00"], "dipole_D": 0.0, "symmetry_number": 12}}, "reaction_enthalpy_at_298_K_kJ_mol": {"ωB97M-V": -54.3, "PW6B95-D3(BJ)": -64.0, "PBE0-D3(BJ)": -58.1, "r²SCAN-D4": -59.5, "range": "9.7 kJ/mol, 16% of their mean size", "signs": "agree"}, "of_which_zero_point_kJ_mol": 1.6, "reaction_entropy_at_298_K_J_mol_K": 3.0, "ωB97M-V_reaction_free_energy_at_1_bar_kJ_mol": {"100 °C": -55.4, "200 °C": -55.6, "300 °C": -55.8, "400 °C": -56.0}, "paths": [{"whole_spin": "doublet", "tries": 208, "path": "The lowest found. A lower one may exist.", "stages": [{"saddle_between": "the reactants' complex and the products' complex, by descents on the potential, whose saddle is like this one", "imaginary_mode_cm-1": "1599i", "enthalpy_over_the_free_reactants_at_298_K_kJ_mol": {"ωB97M-V": 36.5, "PW6B95-D3(BJ)": 24.4, "PBE0-D3(BJ)": 19.9, "r²SCAN-D4": 17.9, "range": "18.6 kJ/mol, 75% of their mean size", "signs": "agree"}, "of_which_zero_point_kJ_mol": -3.3, "entropy_at_298_K_J_mol_K": -137.5, "parting": ["C–H 1.28 Å, order 0.55"], "forming": ["C–H 1.43 Å, order 0.49"], "charge_on_the_first_reactants_atoms_e": 0.04, "spin_on_them": 0.46, "structure_Å": "Ir 0.00 0.00 0.00; C -0.06 -0.90 -1.91; H 0.87 -1.45 -2.13; C 0.01 0.53 -2.04; H 0.98 0.94 -2.34; C -1.20 1.36 -2.50; H -1.84 0.75 -3.14; H -0.85 2.19 -3.13; C -1.98 1.91 -1.29; H -3.05 2.06 -1.54; H -1.58 2.90 -1.02; C -1.83 1.01 -0.08; H -2.05 1.52 0.87; C -2.06 -0.41 -0.10; H -2.41 -0.85 0.84; C -2.51 -1.17 -1.35; H -3.13 -0.51 -1.98; H -3.17 -2.00 -1.06; C -1.31 -1.70 -2.12; H -1.59 -1.68 -3.38; H -1.13 -2.76 -1.93; C 0.85 -1.14 1.76; H 0.46 -2.09 2.12; C 1.89 -0.98 0.80; H 2.42 -1.78 0.29; C 2.13 0.43 0.63; H 2.88 0.87 -0.03; C 1.24 1.14 1.48; H 1.19 2.22 1.61; C 0.41 0.17 2.15; H -0.36 0.39 2.89; C -1.92 -1.59 -4.77; H -1.16 -0.92 -5.18; H -1.84 -2.63 -5.14; H -2.94 -1.19 -4.80"}], "lowest_complexes_found": [{"what": "the reactants' complex", "enthalpy_over_the_free_reactants_at_298_K_kJ_mol": {"ωB97M-V": -7.1, "PW6B95-D3(BJ)": -7.3, "PBE0-D3(BJ)": -7.2, "r²SCAN-D4": -6.0, "range": "1.3 kJ/mol, of values near zero", "signs": "agree"}, "entropy_at_298_K_J_mol_K": -98.1, "parting": ["C–H 1.10 Å, order 0.94"], "forming": ["C–H 3.05 Å, order 0.00"], "charge_on_the_first_reactants_atoms_e": 0.0, "spin_on_them": 0.02}]}], "rates": {"°C": [100, 200, 300, 400], "log10_rate_constant_cm3_per_molecule_and_s": {"ωB97M-V": [-18.0, -17.2, -16.5, -16.0], "PW6B95-D3(BJ)": [-16.4, -15.8, -15.4, -15.1], "PBE0-D3(BJ)": [-15.8, -15.4, -15.0, -14.7], "r²SCAN-D4": [-15.5, -15.2, -14.8, -14.6], "range": [2.5, 2.0, 1.7, 1.4]}, "ωB97M-V_log10_chance_per_collision": [-8.8, -8.0, -7.4, -6.9], "ωB97M-V_limited_at_300_°C_by": "a saddle", "ωB97M-V_tunnelling_factor_at_the_highest_saddle": [6.2, 3.0, 2.1, 1.7]}, "run_times": ["search over shapes, conformers and spins, with the learned potential OrbMol-v2, 2 runs (30 to 31 atoms): 203 to 260 s each on 16 vCPUs (AMD EPYC).", "ωB97X-D3(BJ) relaxations and vibrations, and single points in four functionals, in PySCF, 2 runs (30 to 31 atoms): 3,914 to 6,244 s each on 16 vCPUs (AMD EPYC, Intel Xeon).", "search over shapes, conformers and spins, with the learned potential OrbMol-v2, 2 runs (4 to 5 atoms): 9 to 13 s each on 4 vCPUs (AMD EPYC, Intel Xeon).", "ωB97X-D3(BJ) relaxations and vibrations, and single points in four functionals, in PySCF, 2 runs (4 to 5 atoms): 15 to 17 s each on 4 vCPUs (AMD EPYC).", "search for a reaction's path, with the learned potential OrbMol-v2, 2 runs (35 atoms): 1,156 to 1,734 s each on 16 vCPUs (AMD EPYC, Intel Xeon).", "ωB97X-D3(BJ) saddle search and vibrations, and single points in four functionals, in PySCF (35 atoms): 8,091 s on 16 vCPUs (Intel Xeon).", "ωB97X-D3(BJ) relaxation of a complex, its vibrations, and single points in four functionals, in PySCF (35 atoms): 6,551 s on 16 vCPUs (AMD EPYC)."]}